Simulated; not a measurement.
{"property": "nucleation of a metal on a surface: a small cluster, flat against heaped", "metal": "Ta", "atoms": 3, "substrate": "monolayer WSe₂", "series": ["Ta clusters on monolayer WSe₂, by the number of atoms", "Clusters of 3 atoms on monolayer WSe₂, by the metal", "Clusters of 3 Ta atoms, by the substrate"], "slab": "It's one free-standing layer. Its cell has 48 atoms.", "method": "Plane-wave PAW DFT, with a dipole correction, a 2×2 k-mesh and 0.03 eV of Gaussian smearing, from which the energies are extrapolated to none. r²SCAN+rVV10 (cutoff 450 eV) chose the structures. PBEsol (420 eV) and rev-vdW-DF2 (420 eV) relaxed those again wherever they give a value, with no wider search. Each of these has its own lattice constant. In the DFT code each final energy had a search for lower electronic states with collinear spins, which doesn't try every magnetic order. There is no spin–orbit, zero-point or thermal term, and no vibrations were calculated. The free atom is in each method's lowest state, which needn't be the real atom's.", "search": "The learned potentials PET-MAD-S v1.6.0 and PET-OMat-S v1.0.0 (with D3) and a third one relaxed 370 random, grown and altered starts, and any that split or came within 4.3 Å of its periodic image was dropped. r²SCAN+rVV10 at 450 eV on a 1×1 k-mesh shifted off Γ began to relax 15 of their low structures, and went on with 5, of which 3 had the full settings. A potential also chose some of the relaxations' steps, but every structure here ends on DFT's own forces (at most 0.06 eV/Å, or 0.08 in the other relaxed methods).", "definitions": "A cluster is heaped if an atom sits on top of others, or stands over 1.2 Å above one and clearly further from the slab, so an upright one counts. Any other is called flat, and can be tilted, puckered or even three-dimensional. Either may be a saddle. One under which a bond of the slab has parted counts apart, as reacted. Reactions, alloying and defects weren't searched for. But for their difference, the energies are of the lower of flat and heaped, and a positive binding is a gain.", "known_errors": "This method missed our own marks against measurements. In r²SCAN+rVV10, dimers' binding on metals had a median error of 47% (0.09 eV; always guessing the measured median gives 34%), too strong in 6 of 14, with the right sign in 10 of 11 changes over 0.1 eV. Lone atoms' binding, nearly all on metals, had a median error of 26% (0.53 eV; always guessing the measured median gives 15%), too strong in 21 of 26, with the right sign in 48 of 62 changes over 0.1 eV. Whether the flat cluster of six is the lower gave the observed wetting in 50 of 59 pairs, and wrongly said 'wets' in 9 and 'does not wet' in 0, while guessing that metals alone are wetted gets 50. No nitride, silica or passivated face was among these. A search of twice the effort from another seed, on 25 random pairs of this sort, ended over 0.1 eV lower for 8 of 129 structures and as much higher for 1 (by at most 1.2 eV, or 11% of that one's binding against free atoms). It found 6 forms that the first hadn't, and missed 3. With a denser mesh (and a metal one layer thicker) or a wider sheet, the binding per atom of 12 clusters of four against free atoms moved by at most 0.09 eV (2%). Heaped less flat moved by at most 0.11 eV (10% of its mean size), but for one case whose new search missed the lowest heap, by 2.0 eV.", "doubts": ["Some of these results are doubtful; see the notes after them."], "energies_eV": {"heaped less flat, for the whole cluster (positive if flat is lower)": {"r²SCAN+rVV10": 0.82, "PBEsol": 0.98, "rev-vdW-DF2": 0.72}, "binding per atom, against lone adatoms": {"r²SCAN+rVV10": 2.25}, "binding of the last atom, against a lone adatom": {"r²SCAN+rVV10": 4.25}, "energy per atom over the bulk metal": {"r²SCAN+rVV10": 4.07, "PBEsol": 3.89, "rev-vdW-DF2": 3.83}, "binding per atom, against free atoms": {"r²SCAN+rVV10": 4.24, "PBEsol": 5.04, "rev-vdW-DF2": 4.42}}, "agreement_on_the_sign": {"heaped less flat, for the whole cluster (positive if flat is lower)": "all 3 methods agree", "binding per atom, against lone adatoms": "all 3 methods agree"}, "structures_in_r²SCAN+rVV10": {"surface_cell_ang": [[13.2, 0.0], [6.6, 11.43]], "flat": {"shape": "planar", "raised_atoms": 0, "distances_between_neighbours_ang": [2.51, 2.51, 2.51], "each_atom's_nearest_in_the_slab_ang": ["Se 2.51, Se 2.51", "Se 2.51, Se 2.51", "Se 2.51, Se 2.51"], "heights_over_the_clean_slab's_highest_atom_but_H_ang": [1.81, 1.81, 1.81], "largest_move_of_a_slab_atom_but_H_ang": 0.27, "bader_charge_e": 1.78, "atoms'_Hirshfeld_moments_muB": [0.3, 0.3, 0.3], "moment_of_the_cell_muB": 1.0, "highest_filled_and_lowest_empty_level_on_the_mesh_from_the_vacuum_eV": [-3.83, -3.5], "binding_within_the_cluster_lifted_off_and_frozen_eV": 9.2, "binding_of_that_frozen_cluster_to_the_slab_eV": 3.51, "distance_to_its_periodic_image_ang": 10.7, "atoms_from_its_middle_ang": ["Ta 0.00 -1.45 0.00", "Ta 1.25 0.72 0.00", "Ta -1.26 0.73 0.00"], "nearest_slab_atoms_ang": ["Se 1.85 -1.06 -1.66", "Se 0.00 2.13 -1.66", "Se -1.85 -1.07 -1.66", "Se -3.31 1.91 -1.78", "Se 0.00 -3.83 -1.79", "Se 3.31 1.91 -1.79"]}, "heaped": {"shape": "planar", "raised_atoms": 1, "distances_between_neighbours_ang": [2.52, 2.54, 2.61], "each_atom's_nearest_in_the_slab_ang": ["Se 2.45, Se 2.58", "Se 4.08", "Se 2.46, Se 2.54, Se 2.77"], "heights_over_the_clean_slab's_highest_atom_but_H_ang": [1.75, 3.87, 1.68], "largest_move_of_a_slab_atom_but_H_ang": 0.28, "bader_charge_e": 1.31, "atoms'_Hirshfeld_moments_muB": [0.8, 1.0, -0.7], "moment_of_the_cell_muB": 1.0, "highest_filled_and_lowest_empty_level_on_the_mesh_from_the_vacuum_eV": [-3.82, -3.3], "binding_within_the_cluster_lifted_off_and_frozen_eV": 9.06, "binding_of_that_frozen_cluster_to_the_slab_eV": 2.83, "distance_to_its_periodic_image_ang": 10.6, "atoms_from_its_middle_ang": ["Ta -1.32 0.09 -0.68", "Ta 0.02 -0.16 1.44", "Ta 1.29 0.08 -0.75"], "nearest_slab_atoms_ang": ["Se -0.06 1.38 -2.34", "Se 1.61 -1.86 -2.36", "Se -1.69 -1.82 -2.38", "Se 3.27 1.14 -2.38", "Se -3.34 1.13 -2.38", "W 1.61 0.12 -4.04"]}}, "lone_adatom": {"binding_against_the_free_atom_eV": {"r²SCAN+rVV10": 1.98}, "in_r²SCAN+rVV10": {"each_atom's_nearest_in_the_slab_ang": ["Se 2.52, Se 2.53, Se 2.53"], "heights_over_the_clean_slab's_highest_atom_but_H_ang": [1.6], "largest_move_of_a_slab_atom_but_H_ang": 0.12, "bader_charge_e": 0.72, "atoms'_Hirshfeld_moments_muB": [3.0], "moment_of_the_cell_muB": 5.0, "highest_filled_and_lowest_empty_level_on_the_mesh_from_the_vacuum_eV": [-4.27, -3.64]}}, "free_atom's_unpaired_electrons": {"r²SCAN+rVV10": 3.0, "PBEsol": 3.0, "rev-vdW-DF2": 3.0, "HSE06+D3(BJ)": 3.0}, "bulk_metal_cohesive_energy_eV": {"r²SCAN+rVV10": 8.31, "PBEsol": 8.93, "rev-vdW-DF2": 8.26}, "clean_slab_in_r²SCAN+rVV10": {"band_edges_from_the_vacuum_on_a_3x3_mesh_through_Gamma_eV": [-5.35, -3.64]}, "other_runs": "Those of the lone adatom, the clean slab and the other references are in this pair's record of two atoms, and each smaller cluster's in its own.", "notes_on_the_results": {"doubts": ["With 1 and 2 Ta a reacted structure lies lower in r²SCAN+rVV10, so the intact ones that the energies use are only metastable."]}, "run_times": ["relaxations with a learned potential, and not DFT, 4 runs (51 atoms): 1 to 15 s each on one shared H100.", "search for a cluster's structures on the learned potential PET-MAD-S v1.6.0 (51 atoms): 262 s on 8 vCPUs (AMD EPYC).", "search for a cluster's structures on the learned potential PET-OMat-S v1.0.0 (51 atoms): 249 s on 8 vCPUs (AMD EPYC).", "r²SCAN+rVV10 points of a first look at a cluster, in the DFT code, 10 runs (51 atoms): 187 to 534 s each on 8 vCPUs (AMD EPYC, Intel Xeon).", "r²SCAN+rVV10 points of a first look at a cluster (first steps chosen on PET-MAD-S v1.6.0, corrected to them), in the DFT code, 2 runs (51 atoms): 297 to 690 s each on 8 vCPUs (AMD EPYC, Intel Xeon).", "r²SCAN+rVV10 points of a first look at a cluster (first steps chosen on PET-OMat-S v1.0.0, corrected to them), in the DFT code, 3 runs (51 atoms): 193 to 395 s each on 8 vCPUs (AMD EPYC).", "r²SCAN+rVV10 points that relax a cluster (first steps chosen on PET-MAD-S v1.6.0, corrected to them), in the DFT code (51 atoms): 132 s on 8 vCPUs (AMD EPYC).", "r²SCAN+rVV10 points that relax a cluster (first steps chosen on PET-OMat-S v1.0.0, corrected to them), in the DFT code (51 atoms): 192 s on 8 vCPUs (AMD EPYC).", "r²SCAN+rVV10 points that relax a cluster, in the DFT code, 3 runs (51 atoms): 113 to 959 s each on 8 vCPUs (AMD EPYC).", "r²SCAN+rVV10 points that relax a cluster, with the search for lower states (first steps chosen on PET-MAD-S v1.6.0, corrected to them), in the DFT code (51 atoms): 528 s on 16 vCPUs (Intel Xeon).", "r²SCAN+rVV10 points that relax a cluster, with the search for lower states, in the DFT code, 2 runs (51 atoms): 408 to 626 s each on 16 vCPUs (AMD EPYC).", "PBEsol points that relax a cluster, with the search for lower states (first steps chosen on PET-MAD-S v1.6.0, corrected to them), in the DFT code (51 atoms): 209 s on 16 vCPUs (AMD EPYC).", "rev-vdW-DF2 points that relax a cluster, with the search for lower states (first steps chosen on PET-MAD-S v1.6.0, corrected to them), in the DFT code (51 atoms): 274 s on 16 vCPUs (Intel Xeon).", "r²SCAN+rVV10 single points of a cluster lifted off its slab, with the search for lower states, in the DFT code, 2 runs (3 atoms): 179 to 557 s each on 8 vCPUs (AMD EPYC, Intel Xeon).", "PBEsol points that relax a cluster, with the search for lower states, in the DFT code (51 atoms): 386 s on 16 vCPUs (AMD EPYC).", "rev-vdW-DF2 points that relax a cluster, with the search for lower states, in the DFT code (51 atoms): 337 s on 16 vCPUs (AMD EPYC)."]}